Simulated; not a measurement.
{"title": "Electromigration barriers: the Al antisite with a vacancy in ScAl", "crystal": {"formula": "ScAl", "structure": "CsCl type", "space group": "Pm-3m (221)", "r²SCAN conventional cell's edges in Å, and its angles": [3.37, 3.37, 3.37, 90.0, 90.0, 90.0]}, "method": "Plane-wave PAW DFT in our DFT code, in a periodic cell of 108 sites, at the perfect crystal's lattice at 0 K, with no spin–orbit coupling or zero-point energy. The learned potential PET-MAD proposed the starting structures, and gives none of the values. Structures and vibrations are r²SCAN's, without spin, with 0.25 eV of Gaussian smearing and k-points about 0.22 Å⁻¹ apart. Energies are single points on an interpolated mesh that is three times as fine, extrapolated from 0.15 eV of smearing to none, each with a search for lower electronic and magnetic states at 0.31 Å⁻¹. PBEsol and RPBE take those structures, scaled to their own volumes of the crystal. The smooth cutoff's middle is 360 eV in r²SCAN and 360 eV in the others. Each energy is corrected to zero pressure, by r²SCAN's stress and bulk modulus.", "lab_check": "This method missed its lab check. The main method differed from the measured values of 12 energies of vacancies' formation and migration by 12% on average; 5 elements' activation energies of self-diffusion by 3% on average; 5 elements' diffusion coefficients at high temperatures by a factor of 6.9 on average (all too low); 7 tracers' activation energies in compounds by 27% on average (5 too high); and 4 tracers' diffusion coefficients in compounds by a factor of 110 on average (all too low). Those are in Al, Co, Cu, Mo, MoSi2, Ni2Si, Ni3Al, NiAl, TiAl and W, and we found no firm value for Ru, Rh or Ir. Only the compounds' tracers were outside our limits. Compounds were taken as exactly stoichiometric, though a slight excess of one element can move their energies by more than these misses.", "our_tests": "In r²SCAN, in five or six crystals of high symmetry, cells of over twice the size moved 24 single defects' formation energies by 2% on average (0.13 eV at most), and 10 vacancies' barriers by 2% (0.08 eV). One of those cells' 9 searches for an interstitial missed its lowest form, by 0.2 eV. Denser k-points moved such energies by under 1% on average, and prefactors by up to threefold. A second search, on another potential, repeated 20 of 20 defects' barriers, and VASP's single points differed on 13 by under 1% on average (0.04 eV at most). A search can still miss a lower form or route. ", "about": "As this defect travels it carries 1 Al atom with it and 2 Sc atoms the other way. A migration barrier is the highest saddle of the lowest route found on which the defect advances without end, over the lowest form that has the same atoms, which needn't lie on that route. How much it carries depends on its number too, so the activation energy adds its formation energy, with atoms taken from or given to the bulk. That is an effective energy at 300 °C, with the chemical potentials that the bulk's single defects set at the exact composition. Rates are from classical harmonic transition-state theory, with the forms in equilibrium with each other, and are poor for barriers under about 0.15 eV. All methods use r²SCAN's vibrations of all the free atoms, in which any mode under 1.0 THz counts as that, but for a saddle's unstable one. Diffusion is that of a walk on the listed hops. A hop with no prefactor of its own takes that of r²SCAN's limiting one, and a form with no vibrations of its own takes the entropy of r²SCAN's lowest. The walk's count of parallel paths can be threefold off. The temperatures stand for a working chip, an accelerated test and the hottest step in making its wiring, at zero pressure. The current's force isn't calculated here. Lengths are in Å, volumes in Å³, charges in e and moments in μB. Bader charges are rough, and are left out where the program found their basins unstable.", "search": {"about": "The potential tried hops of near atoms of either element into an empty site, and of two in a chain where one alone fell back. The defect had to stay within about 5 Å across, with at most three further misplaced atoms or empty sites. It sought no saddle over 7 eV. r²SCAN screened the likely hops by single points, and refined the lowest routes by climbing-image elastic bands.", "on the potential": {"forms": 74, "elastic bands": 145}, "in r²SCAN": {"single points": 16, "relaxations": 5, "elastic bands": 4}}, "effective formation energy of its lowest form, eV": {"r²SCAN": 1.63, "PBEsol": 1.53, "RPBE": 1.44, "spread": "0.19 eV, or 12% of their mean size"}, "binding energy of form 1 against its parts far apart (Sc vacancy and Al on Sc's site), in eV, positive if bound": {"r²SCAN": 0.25, "PBEsol": 0.24, "RPBE": 0.22}, "supercell": [[10.111, 10.111, 0.0], [10.111, 0.0, 10.111], [10.111, -10.111, 0.0]], "perfect crystal, in r²SCAN": {"Al": {"mean Bader charge": -1.28, "mean Bader volume": 25.7}, "Sc": {"mean Bader charge": 1.28, "mean Bader volume": 12.6}}, "forms, with energies over each method's lowest": [{"form": 1, "energy, eV": {"r²SCAN": 0.0, "PBEsol": 0.0, "RPBE": 0.0}, "in r²SCAN": {"parts": [{"part": "Sc vacancy", "neighbours": {"Al": "4 at 2.51, 4 at 2.56, 1 at 3.44", "Sc": "4 at 3.47, 1 at 3.49"}, "neighbours in the perfect cell": {"Al": "8 at 2.92", "Sc": "6 at 3.37"}, "neighbours' mean Bader charges": {"Al": -0.8, "Sc": 1.27}}, {"part": "Al on Sc's site", "neighbours": {"Al": "8 at 2.83", "Sc": "4 at 3.21, 1 at 3.33"}, "Bader charge": -0.19, "Bader volume": 18.6}], "the parts' distances from each other, from an antisite's lattice site": [3.37], "structure": {"elements, in order": "Al55Sc52", "positions": [[-0.0101, 0.0534, 0.0532], [3.3461, -3.4048, -0.0029], [3.5831, 0.2444, 0.2435], [3.5838, 0.2451, 3.125], [3.5843, 3.1242, 0.2445], [6.757, -6.7145, -0.0259], [6.7517, -3.4109, -0.0003], [6.7516, -3.4106, 3.3707], [6.5344, 0.2089, 0.2082], [6.5343, 0.2095, 3.1614], [6.7516, 0.0001, 6.782], [6.5351, 3.1614, 0.2077], [6.5353, 3.1612, 3.1619], [6.751, 6.7814, -0.0001], [10.1012, -6.7943, 0.0538], [10.1002, -6.7941, 3.3165], [10.1235, -3.3723, 0.0415], [10.1226, -3.3719, 3.3296], [10.1158, -3.3701, 6.7404], [10.1525, -0.004, -0.0028], [10.1516, -0.0032, 3.3731], [10.1221, 0.041, 6.742], [10.1511, 3.3741, -0.0031], [10.1515, 3.3738, 3.3734], [10.1222, 3.3295, 6.7415], [10.1227, 6.7423, 0.0411], [10.1234, 6.7424, 3.3296], [13.6962, -6.987, 3.125], [13.4563, -6.7385, 6.7756], [13.4569, -3.3372, -0.0023], [13.4572, -3.3371, 3.3735], [13.4746, -3.3709, 6.7403], [13.4588, -0.0278, -0.0269], [13.4595, -0.0273, 3.3974], [13.4564, -0.0023, 6.7055], [13.4598, 3.3982, -0.0271], [13.4599, 3.3977, 3.3974], [13.457, 3.3721, 6.7053], [13.4574, 6.7065, 3.3727], [13.4757, 6.7404, 6.7405], [16.8629, -6.7409, 6.7818], [16.8627, -3.3293, 3.371], [16.8476, -3.3705, 6.7404], [16.8679, -0.0265, -0.026], [16.8682, -0.0266, 3.396], [16.8631, -0.0005, 6.6993], [16.8685, 3.3964, 3.3959], [16.8629, 3.3697, 6.6998], [16.8463, 6.7407, 6.7407], [20.2272, -3.3705, 6.7402], [20.2123, 0.0533, 3.3162], [20.2345, 0.0413, 6.739], [20.2332, 3.3289, 6.7399], [23.567, -0.0019, 6.7753], [11.7293, -8.4264, 1.6845], [5.0348, -1.788, 1.6847], [15.146, -8.426, 5.1597], [15.1472, -4.953, 1.6855], [8.4502, -5.0627, 1.6851], [8.3533, -1.6152, 1.685], [8.3769, -1.6337, 5.0046], [8.544, 1.6851, 1.6845], [8.3536, 1.6852, 4.9861], [18.5605, -8.4256, 8.4332], [8.3539, 4.9871, 1.6855], [18.4884, -5.1064, 5.0044], [18.5612, -1.6779, 1.6851], [11.8736, -5.2202, 1.686], [11.8368, -5.124, 4.988], [11.7893, -1.696, 1.6859], [11.7632, -1.7101, 5.0802], [11.8371, -1.617, 8.4935], [11.8496, 1.6856, 1.6851], [11.7883, 1.6853, 5.065], [11.8712, 1.6854, 8.5875], [11.7891, 5.0657, 1.6852], [11.7641, 5.0806, 5.0805], [21.9486, -5.1244, 8.4936], [11.8726, 8.5884, 1.6843], [21.9491, -1.6169, 4.9869], [15.1577, -5.1286, 4.9835], [15.1636, -5.036, 8.4059], [15.1644, -1.6475, 1.6853], [15.1632, -1.7051, 5.0752], [15.1577, -1.6137, 8.497], [15.1716, 1.6849, 1.6851], [15.1651, 1.6849, 5.0164], [15.1459, 1.6843, 8.3214], [15.1652, 5.0178, 1.6853], [15.1637, 5.0749, 5.075], [15.1574, 4.9824, 8.498], [15.1578, 8.4987, 4.9836], [25.2738, -1.7047, 8.4065], [18.5837, -5.0447, 8.4153], [18.5841, -1.6958, 5.0662], [18.4887, -1.6342, 8.4769], [18.5153, 1.6849, 1.6847], [18.5613, 1.685, 5.0475], [18.4649, 1.6843, 8.4951], [18.5831, 5.0664, 5.0669], [18.4877, 5.0047, 8.4771], [18.5829, 8.4146, 8.4151], [21.8745, -1.711, 8.4007], [21.9831, 1.6861, 4.892], [21.8995, 1.6854, 8.4168], [21.8739, 5.0807, 8.4012], [25.2751, 1.6849, 8.4645]]}}}, {"form": 2, "energy, eV": {"r²SCAN": 0.23, "PBEsol": 0.19, "RPBE": 0.2}, "in r²SCAN": {"parts": ["Sc vacancy", "Al on Sc's site"], "the parts' distances from each other, from an antisite's lattice site": [5.84]}}, {"form": 3, "energy, eV": {"r²SCAN": 0.4, "PBEsol": 0.34, "RPBE": 0.37}, "in r²SCAN": {"parts": ["Sc vacancy", "Al on Sc's site"], "the parts' distances from each other, from an antisite's lattice site": [4.77]}}, {"form": 4, "energy, eV": {"r²SCAN": 1.05, "PBEsol": 1.01, "RPBE": 0.95}, "in r²SCAN": {"parts": ["Al vacancy", "Al on Sc's site", "Al on Sc's site"], "the parts' distances from each other, from an antisite's lattice site": [2.92, 2.92, 4.77]}}], "hops, with energies likewise": [{"hop": 1, "from form": 3, "to form": 4, "moves": ["Al goes 2.41 Å along about ⟨1-11⟩, from Al's site to Sc's site"], "saddle, eV": {"r²SCAN": 1.18, "PBEsol": 1.11, "RPBE": 1.02}, "note": "To within 0.15 Å, its saddle is also that of hop 2, and they share its rate in the diffusion."}, {"hop": 2, "from form": 4, "to form": 3, "moves": ["Al goes 2.39 Å along about ⟨-111⟩, from Sc's site to Al's site"], "saddle, eV": {"r²SCAN": 1.18, "PBEsol": 1.11, "RPBE": 1.02}, "note": "To within 0.15 Å, its saddle is also that of hop 1, and they share its rate in the diffusion."}, {"hop": 3, "from form": 2, "to form": 2, "moves": ["Al goes 2.35 Å along about ⟨-111⟩, from Al's site to Sc's site", "Al goes 2.35 Å along about ⟨-111⟩, from Sc's site to Al's site"], "saddle, eV": {"r²SCAN": 1.27, "PBEsol": 1.22, "RPBE": 1.14}}, {"hop": 4, "from form": 3, "to form": 2, "moves": ["Sc goes 3.64 Å along about ⟨001⟩, from Sc's site to Sc's site"], "saddle, eV": {"r²SCAN": 1.61, "PBEsol": 1.65, "RPBE": 1.36}, "r²SCAN Vineyard prefactor from form 1, THz": 5.6}], "directions": {"in any direction": {"the hops in one period of r²SCAN's route, each in some orientation and sense": [4, 3, 4, 1, 2], "limiting hop": {"r²SCAN": 4, "PBEsol": 4, "RPBE": 4}, "migration barrier, eV": {"r²SCAN": 1.61, "PBEsol": 1.65, "RPBE": 1.36, "spread": "0.29 eV, or 19% of their mean size"}, "form 1 isn't on this route, whose barrier from its own lowest form is, in eV": {"r²SCAN": 1.38, "PBEsol": 1.46, "RPBE": 1.15}, "activation energy, with its formation, eV": {"r²SCAN": 3.24, "PBEsol": 3.18, "RPBE": 2.8, "spread": "0.44 eV, or 14% of their mean size"}, "r²SCAN migration volume": 11.0, "r²SCAN barrier in the fixed cell, with the structures' own k-points and smearing, eV": {"our DFT code": 1.54, "VASP's single points on our DFT code's structures": 1.55}, "rates": {"r²SCAN unstable mode, i THz": 2.5, "r²SCAN Vineyard prefactor from form 1, in the fixed cell, THz": 5.6, "prefactor with thermal expansion, as used, THz": 78.0, "log10 of the passages over one such saddle each way, per second, over the number of defects in the lowest form": {"100 °C": {"r²SCAN": -7.9, "PBEsol": -8.4, "RPBE": -4.4, "spread": 4.0}, "300 °C": {"r²SCAN": -0.3, "PBEsol": -0.6, "RPBE": 2.0, "spread": 2.6}, "400 °C": {"r²SCAN": 1.8, "PBEsol": 1.5, "RPBE": 3.7, "spread": 2.2}}}, "log10 of the defect's own diffusion coefficient at 300 °C, in cm²/s": {"r²SCAN": -15.7, "PBEsol": -16.1, "RPBE": -13.5}, "limiting saddle, in r²SCAN": {"moving atoms": [{"element": "Sc", "off the straight line": 0.17, "neighbours": {"Al": "2 at 2.72, 2 at 2.76"}, "Bader charge": 1.32, "Bader volume": 13.8}], "structure": {"elements, in order": "Al55Sc52", "positions": [[0.1343, 0.29, 0.016], [3.1214, -3.5849, 0.013], [2.996, 0.3742, 0.0306], [3.6161, -0.2457, 3.085], [3.0802, 3.2361, 0.016], [6.8933, -6.7982, 0.0127], [6.8909, -3.521, 0.0017], [6.47, -3.0997, 2.9636], [6.9554, 0.2492, 0.0134], [6.4753, -0.2494, 2.9955], [6.7617, -0.0265, 6.8484], [6.8972, 3.3217, 0.004], [6.6346, 3.449, 3.4691], [6.8329, 6.6485, -0.0015], [10.2385, -6.8682, 0.0085], [10.1232, -6.7539, 3.6396], [10.1687, -3.5233, 0.0128], [10.1867, -3.2699, 3.458], [10.0461, -3.2368, 6.6392], [10.1257, 0.1835, 0.0067], [10.1672, -0.1399, 3.4889], [10.0181, -0.1584, 6.5848], [10.1308, 3.3509, 0.0054], [10.0674, 3.4139, 3.6336], [10.0617, 3.4194, 6.4594], [10.1596, 6.5839, 0.0039], [10.0324, 6.8466, 3.4691], [13.6142, -6.6796, 3.5172], [13.5798, -6.8244, 6.5938], [13.3461, -3.4773, 0.0108], [13.4967, -3.3744, 3.253], [13.734, -3.0987, 7.1169], [13.358, 0.1234, 0.0035], [13.5015, -0.0202, 3.2741], [13.7711, -0.2898, 7.0776], [13.2978, 3.3558, 0.0064], [13.6215, 3.3143, 3.4893], [13.6398, 3.4632, 6.5848], [13.7307, 7.006, 2.9957], [13.5074, 6.7197, 6.8483], [16.7737, -6.8051, 6.6502], [16.8394, -3.358, 3.2297], [16.5792, -3.0978, 7.1517], [16.9582, 0.1348, 0.0108], [16.8555, -0.0157, 3.2528], [16.5799, -0.2528, 7.1169], [16.7513, 3.2948, 3.4584], [16.7182, 3.435, 6.6391], [16.845, 6.7478, 6.8705], [20.2866, -3.2923, 6.6502], [20.1611, -0.1323, 3.517], [20.3058, -0.0984, 6.5939], [20.2482, 3.3437, 6.4531], [23.5962, -0.004, 6.8153], [11.7551, -8.3846, 1.9674], [4.9611, 1.7741, 1.622], [15.2122, -8.6244, 4.9536], [15.1397, -5.1222, 1.6032], [8.4693, -5.0991, 1.8062], [8.5166, -1.6796, 1.5853], [8.1996, -1.7154, 4.9099], [8.4617, 1.7207, 1.8767], [8.318, 1.5647, 4.9826], [18.6343, -8.3812, 8.3384], [8.4742, 5.0071, 1.7532], [18.3846, -4.9033, 5.1407], [18.6037, -1.6584, 1.6033], [11.7474, -5.2222, 1.815], [11.9148, -4.9317, 5.129], [11.7694, -1.6799, 1.6329], [12.0148, -1.6875, 5.1708], [11.7168, -1.6381, 8.5359], [11.7326, 1.7491, 1.823], [11.8901, 1.5912, 5.0854], [11.7636, 1.7177, 8.0564], [11.7609, 5.0198, 1.8768], [11.9164, 5.163, 4.9828], [21.8625, -5.1532, 8.3383], [11.7072, 8.5201, 1.622], [22.1056, -1.7308, 4.9534], [15.1795, -4.8424, 5.1963], [15.154, -5.1584, 8.513], [15.1634, -1.6824, 1.5489], [15.186, -1.7049, 4.9112], [15.0513, -1.5695, 10.0625], [15.1612, 1.712, 1.633], [15.1688, 1.4664, 5.1707], [15.1194, 1.7645, 8.5359], [15.1608, 4.9647, 1.5854], [15.1968, 5.2819, 4.9102], [15.1465, 4.9929, 8.519], [15.1726, 8.4198, 5.1979], [25.2685, -1.6763, 8.5457], [18.5716, -5.0902, 8.3199], [18.3239, -1.6982, 5.1962], [18.6398, -1.6728, 8.5131], [18.703, 1.7338, 1.8145], [18.4126, 1.5661, 5.1292], [18.5805, 1.7194, 8.2433], [18.4277, 5.1649, 4.9771], [18.6032, 4.9891, 8.3288], [18.5996, 8.446, 8.5193], [21.8811, -1.6787, 8.4683], [22.0519, 1.5408, 4.8754], [21.853, 1.7394, 8.299], [21.8729, 5.0119, 8.2429], [25.271, 1.7112, 8.4681]]}}}}, "for reference, copper's vacancy, calculated alike": {"migration barrier, eV": {"r²SCAN": 0.81, "PBEsol": 0.82, "RPBE": 0.69}, "activation energy, with its formation, eV": {"r²SCAN": 1.96, "PBEsol": 2.07, "RPBE": 1.68}}, "run_times": ["r²SCAN relaxation of the crystal, and its stresses in each functional, in our DFT code (2 atoms): 22 s on 16 vCPUs (AMD EPYC).", "r²SCAN relaxation in our DFT code (108 atoms): 13 s on 16 vCPUs (AMD EPYC).", "r²SCAN single point, with a search for lower electronic states, in our DFT code (108 atoms): 353 s on 16 vCPUs (AMD EPYC).", "PBEsol single point, with a search for lower electronic states, in our DFT code (108 atoms): 149 s on 16 vCPUs (AMD EPYC).", "RPBE single point, with a search for lower electronic states, in our DFT code (108 atoms): 196 s on 16 vCPUs (AMD EPYC).", "r²SCAN vibrations in our DFT code, 4 runs (107 to 108 atoms): 9 to 289 s each on one H200.", "search for forms and paths on a learned potential (107 atoms): 902 s on 16 vCPUs (Intel Xeon).", "r²SCAN single points on proposed structures in our DFT code, 3 runs (107 atoms): 131 to 243 s each on 16 vCPUs (AMD EPYC).", "r²SCAN relaxation in our DFT code, 5 runs (107 atoms): 7 to 15 s each on one H200.", "r²SCAN climbing-image elastic band in our DFT code, 4 runs (107 atoms): 19 to 34 s each on one H200.", "r²SCAN single point, with a search for lower electronic states, in our DFT code, 8 runs (107 atoms): 16 to 20 s each on one H200.", "PBEsol single point, with a search for lower electronic states, in our DFT code, 8 runs (107 atoms): 12 to 14 s each on one H200.", "RPBE single point, with a search for lower electronic states, in our DFT code, 8 runs (107 atoms): 12 to 18 s each on one H200."]}